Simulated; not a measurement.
{"formula": "Bi4Ir2O11", "space_group": "P-1", "property": "a calculation that gave no result", "of": {"calculation": "the phonons' Boltzmann equation", "settings": {"functional": "r2SCAN", "temperature": 300, "grain": 100}}, "method": {"name": "the phonons' Boltzmann equation, for the crystal as relaxed in r²SCAN", "program": "dft"}, "notes": ["The remaining notes are on the crystal's structure and ground state.", "The magnetic orders were compared without spin–orbit coupling, which is strong on Ir, and can change which is lowest.", "r²SCAN can choose the wrong magnetic order, or give one to a crystal that really has none."], "caution": "The crystal's structure or ground state is in some doubt; see the notes after the results.", "structure": {"cell": {"a": 6.568, "b": 7.546, "c": 9.722, "alpha": 79.07, "beta": 88.2, "gamma": 89.99}, "sites": [["Bi", "2i", 0.0145, 0.0482, 0.3258], ["Bi", "2i", 0.1065, 0.5465, 0.3328], ["Bi", "2i", 0.2476, 0.3691, 0.0233], ["Bi", "2i", 0.2502, 0.8706, 0.0231], ["Ir", "2i", 0.4339, 0.2021, 0.69], ["Ir", "2i", 0.4365, 0.6993, 0.6923], ["O", "2i", 0.0398, 0.1009, 0.102], ["O", "2i", 0.0806, 0.6009, 0.1091], ["O", "2i", 0.1387, 0.2386, 0.6663], ["O", "2i", 0.1416, 0.6697, 0.6749], ["O", "2i", 0.267, 0.2801, 0.2622], ["O", "2i", 0.269, 0.8413, 0.2668], ["O", "2i", 0.3393, 0.9492, 0.6969], ["O", "2i", 0.3931, 0.1551, 0.889], ["O", "2i", 0.4045, 0.6505, 0.8951], ["O", "2i", 0.4738, 0.5533, 0.2913], ["O", "2i", 0.5003, 0.7521, 0.5014]], "relaxed_in": "r²SCAN", "starting_structure": "a guess, made by putting other elements into another crystal's structure, and relaxing or resizing it with learned potentials"}, "ground_state": {"method": "r²SCAN", "program": "dft", "energy_above_hull_meV_per_atom": 17, "magnetic_order": "antiferromagnetic", "kind_of_order_is_decided_in_this_method": false}, "notes_on_the_results": {"notes": ["The conductivity isn't settled, since in 2 of the first 2 pairs of displaced supercells the electrons settled with other magnetic moments than the crystal's at rest. The supercells have other k-points and another smearing than the ground state, which can change a metal's moments too.", "The remaining notes are on the crystal's structure and ground state.", "The magnetic order is undecided, since the lowest states are too close to rank with confidence.", "Without a U, the gap in r²SCAN of a compound with moments on an open d shell can be several times too narrow.", "Spin–orbit coupling takes the ground state's largest spin moment from 0.41 to 0.27 μB."]}, "run_times": {"this_calculation": ["Drawing of randomly displaced supercells: 15 s on 4 vCPUs (Intel Xeon).", "r²SCAN single point, 2 runs (340 atoms, 2×2×2 k-mesh, spin-polarised): 15 to 37 min each on 32 vCPUs (Intel Xeon).", "r²SCAN single point, 2 runs (204 atoms, 2×2×2 k-mesh, spin-polarised): 8.5 to 13 min each on 16 vCPUs (Intel Xeon).", "Together these used 34 vCPU-hours."]}}